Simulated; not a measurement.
{"series": "Tensile strength of the (112)[1-10] symmetric tilt boundary in C11b crystals", "what_changes": "the crystal", "about": "These values are gathered from the members' own records, and the series may have further members that aren't given here. A pair of members is compared in the methods that have both. The methods disagree on it if two put it in opposite orders, each by more than any stated margin, and it's otherwise too close to tell if one is within that margin. Signs are counted likewise. A percentage is null where the mean size is within the margin. Agreement between methods doesn't show that they're right.", "quantities": [{"quantity": "the ideal tensile strength, in GPa", "methods_and_checks": ["Plane-wave PAW DFT in VASP 6.6.1 (our patched build, which its runs name), at 0 K, without vibrations or spin–orbit coupling. A periodic bicrystal is stretched along its boundaries' normal, with its width held at the bulk's and no shear strain, and its atoms are relaxed at each step. The strength is the highest normal stress on that path. r²SCAN, PBEsol and RPBE each have a path of their own, on their own lattice and with their own random shaking. The cell is too small for a crack or a dislocation to start locally, so this is an ideal strength, far above a real one. In our tests, other shaking and a finer k-mesh changed 15 strengths of six boundaries by a median 2%, but one by over 10% (Cu with Bi), and moved Cu's stresses before the peak by up to 9% of its strength, and Al's by about 5%. Merely rerunning an Ir boundary that rearranges changed its strength by up to 12%. Doubling the cell's narrow side lowered the strength of Mo's Σ5 (310) by 11%, and made the Σ3 (111) of Mo and W give way sooner too, but didn't change that of NiAl's Σ5 (310). A second code, our DFT code, with the unstretched cell's height and shear relaxed, gave seven r²SCAN strengths from 5% lower to 0.5% higher. Ideal strengths of grain boundaries have no lab check, as real ones fail from flaws at far lower stresses."], "members": [{"member": "MoSi2", "r²SCAN": 23.5, "PBEsol": 27.0, "RPBE": 22.8}, {"member": "WSi2", "r²SCAN": 23.6, "PBEsol": 27.3, "RPBE": 23.1}], "agreement": {"margin": 1.4, "all methods": {"on_each_member's_sign": {"agree": 2, "disagree": 0}, "on_each_pair's_order": {"agree": 0, "disagree": 0, "too_close_to_tell": 1}}, "PBEsol against r²SCAN": {"on_each_member's_sign": {"agree": 2, "disagree": 0}, "on_each_pair's_order": {"agree": 0, "disagree": 0, "too_close_to_tell": 1}, "mean_difference": 3.6, "mean_absolute_difference_as_percent_of_the_mean_size": 15.3, "mean_absolute_difference_in_changes_between_members_as_percent_of_their_mean_size": null}, "RPBE against r²SCAN": {"on_each_member's_sign": {"agree": 2, "disagree": 0}, "on_each_pair's_order": {"agree": 0, "disagree": 0, "too_close_to_tell": 1}, "mean_difference": -0.6, "mean_absolute_difference_as_percent_of_the_mean_size": 2.5, "mean_absolute_difference_in_changes_between_members_as_percent_of_their_mean_size": null}}}, {"quantity": "its change from that of the perfect crystal, or of the weaker grain where they differ, in per cent", "methods_and_checks": ["Plane-wave PAW DFT in VASP 6.6.1 (our patched build, which its runs name), at 0 K, without vibrations or spin–orbit coupling. A periodic bicrystal is stretched along its boundaries' normal, with its width held at the bulk's and no shear strain, and its atoms are relaxed at each step. The strength is the highest normal stress on that path. r²SCAN, PBEsol and RPBE each have a path of their own, on their own lattice and with their own random shaking. The cell is too small for a crack or a dislocation to start locally, so this is an ideal strength, far above a real one. In our tests, other shaking and a finer k-mesh changed 15 strengths of six boundaries by a median 2%, but one by over 10% (Cu with Bi), and moved Cu's stresses before the peak by up to 9% of its strength, and Al's by about 5%. Merely rerunning an Ir boundary that rearranges changed its strength by up to 12%. Doubling the cell's narrow side lowered the strength of Mo's Σ5 (310) by 11%, and made the Σ3 (111) of Mo and W give way sooner too, but didn't change that of NiAl's Σ5 (310). A second code, our DFT code, with the unstretched cell's height and shear relaxed, gave seven r²SCAN strengths from 5% lower to 0.5% higher. Ideal strengths of grain boundaries have no lab check, as real ones fail from flaws at far lower stresses."], "members": [{"member": "MoSi2", "r²SCAN": -36.2, "PBEsol": -26.1, "RPBE": -30.1}, {"member": "WSi2", "r²SCAN": -36.2, "PBEsol": -25.2, "RPBE": -28.8}], "agreement": {"margin": 10.0, "all methods": {"on_each_member's_sign": {"agree": 2, "disagree": 0}, "on_each_pair's_order": {"agree": 0, "disagree": 0, "too_close_to_tell": 1}}, "PBEsol against r²SCAN": {"on_each_member's_sign": {"agree": 2, "disagree": 0}, "on_each_pair's_order": {"agree": 0, "disagree": 0, "too_close_to_tell": 1}, "mean_difference": 10.6, "mean_absolute_difference_as_percent_of_the_mean_size": 29.1, "mean_absolute_difference_in_changes_between_members_as_percent_of_their_mean_size": null}, "RPBE against r²SCAN": {"on_each_member's_sign": {"agree": 2, "disagree": 0}, "on_each_pair's_order": {"agree": 0, "disagree": 0, "too_close_to_tell": 1}, "mean_difference": 6.75, "mean_absolute_difference_as_percent_of_the_mean_size": 18.6, "mean_absolute_difference_in_changes_between_members_as_percent_of_their_mean_size": null}}}]}